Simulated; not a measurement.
{"material": "amorphous Ge₃₁Si₁₁Sb₁₀S₄₈", "family": "chalcogenide glasses", "design": {"Ge": 31, "As": 0, "Sb": 10, "Si": 11, "Ga": 0, "chalcogens": {"S": 100}}, "nominal_atomic_percent": {"Ge": 31, "Si": 11, "Sb": 10, "S": 48.0}, "method": "One small cell of this glass, which a learned potential quenched from the melt. r²SCAN-D3 in the DFT code relaxed the atoms without spin, in a cell whose volume the potential had set, and HSE06 was run on the result. A gap lies between a cell's highest filled and lowest empty levels at Γ. The gap without tail states leaves about four orbitals per hundred atoms out of each band. The formation energy is from the elements' crystals, with no correction. The quench is many orders of magnitude faster than any real melt's, and the glass has no hydrogen or pores, so a deposited film may be denser or lighter. This composition may crystallise or unmix when it is really melted. In tests r²SCAN-D3 lowered the potential's resting cells by 20 to 75 meV/atom, so the potential's structures are approximate.", "check_against_measurements": "None of these values has been checked against measurements.", "atoms_in_the_cell": {"Ge": 25, "S": 39, "Sb": 8, "Si": 9}, "shows_crystalline_order": false, "formation_energy_ev_per_atom": -0.268, "r2scan_gap_ev": 0.979, "r2scan_gap_without_tail_states_ev": 1.801, "hse06_gap_ev": 1.343, "hse06_gap_without_tail_states_ev": 2.22, "relaxation": {"converged": true, "steps": 10, "energy_change_ev": -2.284, "largest_force_left_ev_per_angstrom": 0.042}, "structure_from_the_learned_potential": {"cubic_cell_side_angstrom": 12.938, "positions_angstrom": {"Ge": [[8.639, 2.834, 2.713], [3.146, 1.939, 6.447], [7.991, 4.856, 11.596], [12.082, 2.581, 11.912], [2.655, 6.116, 7.659], [1.799, 2.223, 1.284], [5.846, 8.074, 7.804], [10.977, 6.548, 3.193], [7.646, 2.944, 0.341], [6.941, 1.501, 7.834], [5.638, 8.601, 10.363], [4.943, 0.346, 6.983], [4.084, 9.515, 6.79], [4.91, 6.096, 6.672], [4.876, 5.013, 0.583], [6.437, 11.724, 1.903], [10.442, 4.192, 4.064], [7.647, 10.739, 5.685], [4.595, 6.559, 4.268], [2.735, 6.544, 10.099], [5.143, 12.749, 11.438], [9.294, 7.792, 12.323], [8.386, 12.493, 7.252], [4.039, 11.461, 8.351], [10.864, 4.034, 7.441]], "S": [[5.42, 8.544, 3.522], [9.524, 11.696, 9.06], [6.488, 1.469, 10.161], [4.279, 12.826, 1.837], [7.189, 6.737, 12.537], [5.443, 2.755, 0.57], [7.089, 1.888, 4.173], [3.621, 2.688, 4.33], [10.242, 5.525, 11.666], [8.797, 7.265, 2.979], [9.244, 8.288, 10.036], [3.357, 8.549, 10.88], [12.571, 11.011, 7.576], [9.255, 4.716, 5.885], [9.702, 0.796, 2.516], [6.032, 5.025, 3.371], [1.637, 2.262, 11.761], [12.936, 12.866, 2.859], [12.77, 3.99, 6.018], [11.28, 6.211, 8.288], [12.33, 3.014, 1.405], [5.806, 3.98, 6.713], [11.323, 7.989, 4.947], [1.737, 11.304, 0.028], [7.174, 12.175, 12.571], [12.407, 1.025, 8.88], [0.843, 5.704, 11.101], [11.659, 10.041, 1.57], [4.06, 4.831, 11.019], [2.006, 10.216, 3.072], [10.228, 0.466, 6.261], [9.067, 10.619, 3.913], [2.294, 12.241, 9.555], [5.704, 11.015, 9.831], [11.659, 0.338, 12.506], [2.427, 4.567, 1.106], [8.013, 5.083, 9.273], [1.633, 0.253, 6.051], [8.139, 8.598, 6.328]], "Sb": [[5.263, 9.265, 1.156], [5.121, 11.325, 5.058], [1.766, 8.209, 6.271], [2.106, 7.663, 1.654], [1.926, 6.297, 4.113], [8.553, 1.059, 11.546], [1.515, 3.711, 7.782], [12.232, 7.7, 1.016]], "Si": [[11.127, 12.519, 7.954], [2.184, 4.322, 11.925], [9.719, 6.273, 9.667], [11.578, 0.999, 1.565], [0.941, 12.654, 7.985], [9.349, 8.607, 4.518], [3.308, 11.0, 1.462], [0.526, 11.1, 1.769], [5.632, 3.355, 4.652]]}}, "structure_relaxed_by_dft": {"cubic_cell_side_angstrom": 12.938, "positions_angstrom": {"Ge": [[8.691, 2.871, 2.719], [3.209, 1.958, 6.411], [8.133, 4.64, 11.906], [12.019, 2.489, 11.689], [2.765, 6.126, 7.462], [1.623, 2.511, 1.145], [5.902, 8.125, 7.606], [10.748, 6.455, 3.405], [7.436, 2.763, 0.486], [7.04, 1.704, 8.119], [6.008, 8.632, 10.167], [5.121, 0.491, 6.988], [4.18, 9.618, 6.549], [5.017, 6.148, 6.5], [5.019, 5.461, 0.688], [6.349, 11.73, 1.925], [10.691, 3.874, 4.224], [7.632, 10.959, 5.894], [4.518, 6.646, 4.167], [2.936, 6.69, 9.828], [5.289, 12.175, 11.306], [9.367, 7.727, 12.567], [8.44, 12.657, 7.524], [4.132, 11.499, 8.155], [10.866, 3.695, 7.628]], "S": [[5.301, 8.639, 3.515], [9.682, 11.695, 9.173], [6.203, 1.309, 10.362], [4.207, 12.788, 1.537], [7.071, 6.404, 12.751], [5.25, 3.156, 0.41], [6.932, 1.885, 3.934], [3.51, 2.657, 4.232], [10.312, 5.475, 12.042], [8.577, 7.311, 3.176], [9.437, 8.166, 10.305], [3.626, 8.684, 10.407], [12.663, 10.947, 7.542], [9.362, 4.356, 5.934], [9.573, 0.731, 2.253], [5.882, 5.107, 3.182], [1.607, 2.58, 11.598], [0.043, 0.051, 2.741], [12.821, 3.842, 6.172], [11.302, 5.959, 8.475], [12.098, 3.025, 1.214], [5.816, 4.047, 6.462], [11.105, 7.868, 5.205], [1.536, 11.094, 12.91], [7.327, 11.694, 12.512], [12.593, 0.945, 8.934], [0.981, 6.214, 10.911], [11.524, 10.101, 1.886], [4.032, 4.954, 10.861], [1.994, 10.186, 3.009], [10.279, 0.469, 6.371], [9.101, 10.656, 4.211], [2.459, 12.118, 9.557], [6.021, 10.936, 9.373], [11.694, 0.254, 12.393], [2.034, 4.881, 0.971], [8.161, 4.832, 9.647], [1.721, 0.217, 6.094], [7.99, 8.796, 6.64]], "Sb": [[5.259, 9.242, 1.092], [5.204, 11.579, 4.976], [1.766, 8.294, 6.225], [1.904, 7.84, 1.716], [1.887, 6.331, 4.117], [8.278, 0.894, 11.688], [1.623, 3.718, 7.824], [11.973, 7.769, 1.224]], "Si": [[11.248, 12.482, 7.993], [2.118, 4.671, 11.794], [9.87, 6.126, 9.922], [11.505, 0.961, 1.438], [1.063, 12.547, 8.022], [9.199, 8.596, 4.697], [3.276, 10.937, 1.279], [0.412, 11.114, 1.789], [5.506, 3.388, 4.43]]}}, "run_times": ["a learned potential's quench at 0.5 K/ps in LAMMPS, 4 melts to a run, 4 runs (400 atoms): 6,923 to 10,221 s each on 4 vCPUs (AMD EPYC).", "a learned potential's quench of 6 small cells in LAMMPS (81 atoms): 407 s on 4 vCPUs (AMD EPYC).", "r²SCAN-D3 relaxation, 6 runs (80 to 81 atoms): 52 to 307 s each on 16 vCPUs (AMD EPYC, Intel Xeon).", "r²SCAN-D3 single point, 6 runs (80 to 81 atoms): 10 to 23 s each on 16 vCPUs (Intel Xeon).", "HSE06 single point, 6 runs (80 to 81 atoms): 16 to 53 s each on 16 vCPUs (AMD EPYC, Intel Xeon)."]}